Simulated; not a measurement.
{"material": "C2/m AlWO₄(20-1) on I-42d CdSnP₂(101)", "family": "junctions of semiconductors and insulators", "design": {"substrate": "CdSnP2", "film": "AlWO4", "fit": 1}, "method": "One abrupt interface between two stoichiometric slabs in vacuum, at 0 K, with the film strained to the substrate. Indices are on the axes of each space group's standard setting. Each crystal was relaxed beforehand in r²SCAN+rVV10 in VASP. The learned potential PET-MAD ranked its faces and endings, and with D3 chose the arrangement, and but for magnetic metals and some other magnets set the film's thinning and inner displacements and each slab's far face, which DFT holds as they are. r²SCAN+rVV10 in our DFT code (PAW, 480 eV, dipole correction) relaxed up to 6 Å on each side of the interface, and the same atoms of each slab alone, for up to three pairs of endings. The values are those of the pair with the highest work of separation less the cost of its two cuts, which is the potential's less what the bare slabs gain in DFT. Band edges are those of the unstrained bulk crystals in HSE06, plus any spin–orbit shift from r²SCAN in VASP, lined up by the atoms' potentials in each slab's middle, and followed to the interface along any field there.", "check_against_measurements": {"summary": "The valence offsets were compared with published measurements on 103 pairs, whatever face was measured, and the conduction offsets on 40, many of them derived from measured gaps. They were 0.91 and 0.93 eV off (root mean square). Half of the valence offsets were within 0.38 eV, but 19 missed by over 1 eV, and the worst by 3.9 eV. Sorted afterwards, those with a face that is said to be made neutral by a partly filled plane, or with a warning of a field, did no better than predicting no change, and those with a gap of over 6 eV were about 1.2 eV off. The work and the dipole are unchecked. About a fifth of the library was added after this comparison: most of its magnets, ordered alloys and semimetals, every crystal of over 24 atoms, and those with Pr, Nd or a noble gas.", "properties": {"valence offset": {"bar": "missed, with a mean error in a change of 0.92 eV, against a bar of 0.35 and 1.76 for predicting no change", "least_change_taken_as_resolved": "0.95 eV"}, "conduction offset": {"bar": "missed, with a mean error in a change of 0.70 eV, against a bar of 0.35 and 1.42 for predicting no change", "least_change_taken_as_resolved": "0.95 eV"}}}, "known_limit": "Our DFT code often warns that a k-mesh, which is shifted off Γ, lacks the crystal's symmetry. For 107 bulk crystals with that warning, the HSE06 gaps were within 0.1 eV of VASP's. Its effect on the slabs is untested.", "warnings": ["Nothing tests how far the two crystals would react in time, or whether this interface could be grown. Other faces, endings or oxygen contents can give very different values."], "caution": "Some of these results are doubtful; see the notes after them.", "substrate": {"formula": "CdSnP2", "space_group": "I-42d", "lattice_lengths_A": [5.911, 5.911, 11.564], "face": "(101)", "cells_in_the_ending": 2, "outer_planes_before_relaxing": "P, Cd₂ at 0.7 Å, P₂ at 1.4 Å, Sn₂ at 2.0 Å", "on_the_relaxed_bare_face": "each element's outermost atom lies at a depth of 0.0 Å for P, 0.8 Å for Cd and 1.5 Å for Sn", "hse06_gap_eV": 1.2, "r2scan_rvv10_gap_without_spin_orbit_coupling_eV": 0.82, "spin_orbit_coupling_included": true, "bare_ionisation_energy_eV": 5.13, "bare_electron_affinity_eV": 3.93}, "film": {"formula": "AlWO4", "space_group": "C2/m", "lattice_lengths_A": [9.084, 5.71, 4.547], "face": "(20-1)", "cells_in_the_ending": 1, "outer_planes_before_relaxing": "O₂, Al₂W₂O₄ at 1.5 Å, O₂ at 2.9 Å", "on_the_relaxed_bare_face": "each element's outermost atom lies at a depth of 0.0 Å for O, 1.3 Å for W and 1.4 Å for Al", "note": "The lattice lengths are the unstrained crystal's, and the bare levels the strained film's.", "hse06_gap_eV": 2.33, "r2scan_rvv10_gap_without_spin_orbit_coupling_eV": 1.41, "spin_orbit_coupling_included": true, "bare_ionisation_energy_eV": 7.37, "bare_electron_affinity_eV": 5.04}, "fit": "2 cells of AlWO₄(20-1) on 2 of CdSnP₂(101), with [010] along [010], in 76.8 Å² and 248 atoms; the film is strained by +3.5% and +3.1% in the plane and −1.6% along its normal", "values": {"valence_offset_eV": -1.75, "conduction_offset_eV": -0.62, "work_of_separation_J_per_m2": 0.55, "shortest_distance_across_A": 1.74, "interface_dipole_eV": 0.49, "alignment": "staggered (type II), with the lower conduction edge in AlWO₄ and the higher valence edge in CdSnP₂"}, "standard_errors": {"work_of_separation_J_per_m2": 0.03, "valence_offset_eV": 0.21, "conduction_offset_eV": 0.21, "interface_dipole_eV": 0.27, "shortest_distance_across_A": 0.32}, "definitions": {"valence_offset_eV": "The film's valence edge less the substrate's.", "conduction_offset_eV": "The film's conduction edge less the substrate's.", "work_of_separation_J_per_m2": "The energy to part the interface into two relaxed slabs, with the film still strained.", "shortest_distance_across_A": "The shortest distance between an atom of the substrate and one of the film.", "interface_dipole_eV": "How far joining raises the film's levels against the substrate's, from where a common vacuum level puts them.", "standard_errors": "Rough allowances for tied endings, a field in a slab, charge in r²SCAN's bands or a semimetal's gap on the k-mesh. They aren't statistical, and leave out the method's own error."}, "search": ["the learned potential PET-MAD, with D3's dispersion, relaxed 32 placings of 2 pairs of endings, and has a work of separation of 0.51 J/m² for this one", "CdSnP₂(101) is made neutral by a partly filled outer plane, and ends, before relaxing and in 2 cells of its face, in P, Cd₂ at 0.7 Å, P₂ at 1.4 Å, Sn₂ at 2.0 Å", "AlWO₄ ends, before relaxing and in one cell of its face, in O₂, Al₂W₂O₄ at 1.5 Å, O₂ at 2.9 Å"], "other_endings": ["in the same DFT with CdSnP₂ ending in Cd, P at 0.7 Å, Cd at 1.3 Å, P₂ at 2.0 Å, which ranks 0.00 J/m² behind: valence offset −1.86 eV, conduction offset −0.73 eV, dipole +0.13 eV and work of separation 0.50 J/m², with a bare ionisation energy of 5.38 eV for CdSnP₂ and O–Cd nearest across (its joined cell's furthest atom, of Cd, moved 0.86 Å; less sure, for charge in r²SCAN's own bands and states deep in a bare slab's gap)", "another pair of endings ties with the first, in this ranking or in the potential's alone, so its values could have come first"], "bonding": "shortest distance across 1.74 Å (O–P, the film's atom first); contacts within 1.17 times their covalent radii and 0.7 Å of both atoms' shortest: O–P 1.3 per nm² at 1.74 Å, O–Cd 2.6 per nm² at 2.31–2.36 Å", "structure": {"cell_A": [[5.911, 0.0, 0.0], [0.0, 12.987, 0.0], [0.0, 0.0, 64.0]], "symbols": "P Cd Cd P P Sn Sn P P Sn Sn P P Cd Cd P P Cd Cd P P Sn Sn P P Sn Sn P P Cd Cd P P Cd Cd P P Sn Sn P P Sn Sn P P Cd Cd P P Cd Cd P P Sn Sn P P Sn Sn P P Cd Cd P P Cd Cd P P Sn Sn P P Sn Sn P P Cd Cd P O O Al O O W W O O Al O O O O Al O O W W O O Al O O O O Al O O W W O O Al O O O O Al O O W W O O Al O O O O Al O O W W O O Al O O O O Al O O W W O O Al O O O O Al O O W W O O Al O O O O Al O O W W O O Al O O O O Al O O W W O O Al O O O O Al O O W W O O Al O O O O Al O O W W O O Al O O O O Al O O W W O O Al O O O O Al O O W W O O Al O O O O Al O O W W O O Al O O", "substrate_atoms": 80, "positions_from_the_learned_potential_A": [[2.35, 7.15, 7.46], [2.76, 9.72, 8.23], [5.03, 3.22, 8.37], [1.54, 12.01, 8.27], [3.96, 5.86, 8.39], [3.14, 1.02, 8.89], [0.23, 7.3, 9.06], [4.79, 9.38, 9.69], [1.38, 2.85, 9.68], [0.17, 11.46, 10.33], [2.78, 4.84, 10.48], [4.4, 0.25, 11.0], [1.48, 6.83, 11.17], [5.88, 2.18, 11.74], [3.11, 8.8, 11.64], [1.48, 10.68, 12.37], [4.37, 4.18, 12.35], [2.96, 12.64, 13.03], [0.0, 6.14, 13.03], [1.48, 1.63, 13.73], [4.43, 8.12, 13.73], [2.96, 3.57, 14.35], [0.0, 10.06, 14.35], [4.48, 12.02, 15.01], [1.52, 5.53, 15.01], [0.0, 1.0, 15.67], [2.96, 7.49, 15.67], [4.43, 2.93, 16.28], [1.48, 9.43, 16.28], [0.0, 4.91, 16.98], [2.96, 11.41, 16.98], [1.43, 0.38, 17.64], [4.39, 6.87, 17.64], [2.96, 2.34, 18.3], [0.0, 8.83, 18.3], [1.48, 4.32, 19.0], [4.43, 10.81, 19.0], [2.96, 6.26, 19.61], [0.0, 12.75, 19.61], [4.48, 1.73, 20.27], [1.52, 8.22, 20.27], [0.0, 3.69, 20.93], [2.96, 10.18, 20.93], [4.43, 5.62, 21.55], [1.48, 12.12, 21.55], [0.0, 7.61, 22.25], [2.96, 1.11, 22.25], [1.43, 3.07, 22.9], [4.39, 9.57, 22.9], [2.96, 5.03, 23.56], [0.0, 11.52, 23.56], [1.48, 7.01, 24.26], [4.43, 0.52, 24.26], [2.96, 8.95, 24.88], [0.0, 2.46, 24.88], [4.48, 4.42, 25.54], [1.52, 10.91, 25.54], [0.0, 6.38, 26.19], [2.96, 12.87, 26.19], [4.43, 8.32, 26.81], [1.48, 1.82, 26.81], [0.0, 10.3, 27.51], [2.96, 3.8, 27.51], [1.43, 5.75, 28.17], [4.4, 12.24, 28.15], [2.9, 7.77, 28.81], [5.8, 1.29, 28.75], [1.42, 9.72, 29.52], [4.37, 3.24, 29.57], [3.02, 11.54, 30.16], [5.88, 5.18, 30.17], [4.6, 7.29, 30.69], [1.58, 0.6, 30.54], [0.2, 9.14, 31.71], [2.78, 2.57, 31.46], [4.34, 10.96, 32.21], [1.25, 4.44, 32.23], [5.75, 0.09, 32.23], [2.97, 6.23, 32.24], [4.36, 2.11, 33.4], [1.03, 6.96, 56.54], [3.98, 6.85, 56.29], [3.98, 3.65, 55.07], [2.47, 4.86, 55.26], [5.5, 4.87, 55.25], [2.41, 6.87, 55.21], [5.55, 6.87, 55.21], [2.52, 2.4, 55.24], [5.44, 2.41, 55.24], [1.03, 3.6, 54.9], [3.98, 6.92, 53.87], [1.03, 6.86, 53.77], [3.98, 3.68, 53.3], [1.03, 3.63, 53.11], [1.02, 0.45, 51.98], [5.41, 1.72, 51.9], [2.55, 1.72, 51.9], [5.32, 3.65, 51.84], [2.64, 3.66, 51.84], [2.54, 5.59, 51.89], [5.42, 5.59, 51.89], [1.02, 6.86, 51.79], [1.02, 3.68, 50.59], [3.98, 3.62, 50.39], [1.02, 0.44, 50.1], [1.02, 6.88, 49.9], [1.02, 3.72, 48.74], [5.43, 4.98, 48.64], [2.53, 4.98, 48.64], [5.32, 6.91, 48.63], [2.64, 6.91, 48.63], [5.49, 2.34, 48.63], [2.47, 2.34, 48.63], [3.98, 3.6, 48.52], [1.02, 6.93, 47.37], [3.98, 6.87, 47.16], [1.02, 3.69, 46.88], [3.98, 3.64, 46.67], [3.98, 0.48, 45.52], [2.48, 1.73, 45.42], [5.49, 1.73, 45.42], [2.37, 3.66, 45.41], [5.6, 3.66, 45.41], [5.49, 5.59, 45.4], [2.47, 5.59, 45.4], [3.98, 6.85, 45.3], [3.98, 3.69, 44.15], [1.03, 3.63, 43.94], [3.98, 0.45, 43.65], [3.98, 6.89, 43.45], [3.98, 3.73, 42.3], [2.48, 4.98, 42.19], [5.49, 4.98, 42.19], [2.37, 6.91, 42.18], [5.6, 6.91, 42.18], [2.53, 2.35, 42.18], [5.43, 2.35, 42.18], [1.03, 3.61, 42.07], [1.02, 0.44, 40.92], [1.03, 6.88, 40.71], [3.98, 3.7, 40.43], [1.02, 3.65, 40.22], [1.03, 0.46, 39.08], [5.42, 1.73, 38.93], [2.54, 1.74, 38.94], [5.32, 3.67, 38.97], [2.65, 3.67, 38.97], [2.55, 5.61, 38.93], [5.41, 5.61, 38.93], [1.02, 6.87, 38.83], [1.03, 3.73, 37.72], [3.97, 3.64, 37.49], [1.05, 0.38, 37.2], [1.01, 6.89, 36.95], [1.03, 3.76, 35.94], [5.44, 4.91, 35.57], [2.53, 4.92, 35.59], [5.34, 6.93, 35.62], [2.61, 6.95, 35.66], [5.59, 2.38, 35.79], [2.39, 2.41, 35.66], [3.98, 3.63, 35.65], [3.98, 0.75, 34.43], [3.93, 6.84, 34.21], [3.98, 0.47, 56.54], [1.02, 0.36, 56.29], [1.02, 10.14, 55.07], [5.42, 11.36, 55.26], [2.54, 11.36, 55.25], [5.37, 0.38, 55.21], [2.6, 0.38, 55.21], [5.48, 8.9, 55.24], [2.48, 8.9, 55.24], [3.98, 10.09, 54.9], [1.02, 0.42, 53.87], [3.98, 0.37, 53.77], [1.02, 10.18, 53.3], [3.98, 10.13, 53.11], [3.98, 6.94, 51.98], [2.45, 8.21, 51.9], [5.51, 8.21, 51.9], [2.37, 10.15, 51.84], [5.6, 10.15, 51.84], [5.49, 12.09, 51.89], [2.46, 12.08, 51.89], [3.98, 0.37, 51.79], [3.98, 10.17, 50.59], [1.03, 10.12, 50.39], [3.98, 6.94, 50.1], [3.98, 0.39, 49.9], [3.98, 10.21, 48.74], [2.48, 11.47, 48.64], [5.49, 11.47, 48.64], [2.37, 0.41, 48.63], [5.6, 0.41, 48.63], [2.53, 8.83, 48.63], [5.43, 8.83, 48.63], [1.03, 10.09, 48.52], [3.98, 0.44, 47.37], [1.03, 0.38, 47.16], [3.98, 10.19, 46.88], [1.02, 10.13, 46.67], [1.02, 6.97, 45.52], [5.43, 8.23, 45.42], [2.53, 8.23, 45.42], [5.32, 10.16, 45.41], [2.64, 10.16, 45.41], [2.53, 12.08, 45.4], [5.43, 12.08, 45.4], [1.03, 0.36, 45.3], [1.02, 10.18, 44.15], [3.98, 10.12, 43.94], [1.02, 6.94, 43.65], [1.02, 0.4, 43.45], [1.02, 10.22, 42.3], [5.43, 11.48, 42.19], [2.53, 11.48, 42.19], [5.32, 0.42, 42.18], [2.64, 0.42, 42.18], [5.49, 8.84, 42.18], [2.47, 8.84, 42.18], [3.98, 10.1, 42.07], [3.98, 6.94, 40.92], [3.98, 0.39, 40.71], [1.02, 10.19, 40.43], [3.98, 10.14, 40.22], [3.98, 6.95, 39.04], [2.46, 8.23, 38.93], [5.5, 8.23, 38.93], [2.37, 10.16, 38.97], [5.59, 10.16, 38.97], [5.5, 12.1, 38.94], [2.46, 12.09, 38.95], [3.98, 0.37, 38.83], [3.98, 10.19, 37.69], [1.02, 10.15, 37.5], [3.99, 6.95, 37.1], [3.96, 0.37, 36.95], [3.98, 10.24, 35.88], [2.47, 11.43, 35.54], [5.47, 11.42, 35.57], [2.32, 0.46, 35.69], [5.64, 0.46, 35.74], [2.54, 8.94, 35.58], [5.4, 8.93, 35.56], [1.01, 10.15, 35.72], [1.03, 6.96, 34.52], [0.98, 0.37, 34.25]], "relaxed_positions_A": [[2.35, 7.15, 7.46], [2.76, 9.72, 8.23], [5.03, 3.22, 8.37], [1.54, 12.01, 8.27], [3.96, 5.86, 8.39], [3.14, 1.02, 8.89], [0.23, 7.3, 9.06], [4.79, 9.38, 9.69], [1.38, 2.85, 9.68], [0.17, 11.46, 10.33], [2.78, 4.84, 10.48], [4.4, 0.25, 11.0], [1.48, 6.83, 11.17], [5.88, 2.18, 11.74], [3.11, 8.8, 11.64], [1.48, 10.68, 12.37], [4.37, 4.18, 12.35], [2.96, 12.64, 13.03], [0.0, 6.14, 13.03], [1.48, 1.63, 13.73], [4.43, 8.12, 13.73], [2.96, 3.57, 14.35], [0.0, 10.06, 14.35], [4.48, 12.02, 15.01], [1.52, 5.53, 15.01], [0.0, 1.0, 15.67], [2.96, 7.49, 15.67], [4.43, 2.93, 16.28], [1.48, 9.43, 16.28], [0.0, 4.91, 16.98], [2.96, 11.41, 16.98], [1.43, 0.38, 17.64], [4.39, 6.87, 17.64], [2.96, 2.34, 18.3], [0.0, 8.83, 18.3], [1.48, 4.32, 19.0], [4.43, 10.81, 19.0], [2.96, 6.26, 19.61], [0.0, 12.75, 19.61], [4.48, 1.73, 20.27], [1.52, 8.22, 20.27], [0.0, 3.69, 20.93], [2.96, 10.18, 20.93], [4.43, 5.62, 21.55], [1.48, 12.12, 21.55], [0.0, 7.61, 22.25], [2.96, 1.11, 22.25], [1.43, 3.07, 22.9], [4.39, 9.57, 22.9], [2.96, 5.03, 23.56], [0.0, 11.52, 23.56], [1.48, 7.01, 24.26], [4.43, 0.52, 24.26], [2.96, 8.95, 24.88], [0.0, 2.46, 24.88], [4.48, 4.42, 25.54], [1.52, 10.91, 25.54], [0.0, 6.38, 26.19], [2.96, 12.87, 26.19], [4.43, 8.32, 26.81], [1.48, 1.82, 26.81], [0.0, 10.3, 27.51], [2.96, 3.8, 27.51], [1.43, 5.76, 28.19], [4.4, 12.24, 28.16], [2.89, 7.8, 28.8], [5.79, 1.31, 28.75], [1.4, 9.72, 29.58], [4.34, 3.26, 29.59], [3.01, 11.54, 30.17], [5.86, 5.19, 30.17], [4.58, 7.3, 30.71], [1.58, 0.61, 30.54], [0.16, 9.15, 31.78], [2.74, 2.6, 31.47], [4.28, 10.97, 32.28], [1.18, 4.43, 32.27], [5.75, 0.03, 32.2], [2.93, 6.2, 32.2], [4.38, 2.12, 33.36], [1.05, 6.94, 56.5], [4.0, 6.83, 56.25], [4.0, 3.64, 55.03], [2.49, 4.85, 55.21], [5.52, 4.85, 55.21], [2.44, 6.86, 55.17], [5.57, 6.86, 55.16], [2.54, 2.39, 55.2], [5.46, 2.39, 55.2], [1.05, 3.58, 54.85], [4.0, 6.9, 53.83], [1.05, 6.85, 53.72], [4.0, 3.67, 53.26], [1.05, 3.62, 53.07], [1.05, 0.44, 51.94], [5.43, 1.7, 51.86], [2.57, 1.7, 51.86], [5.34, 3.64, 51.79], [2.66, 3.64, 51.79], [2.56, 5.58, 51.85], [5.44, 5.58, 51.85], [1.05, 6.84, 51.74], [1.05, 3.66, 50.55], [4.0, 3.61, 50.34], [1.05, 0.43, 50.06], [1.05, 6.87, 49.85], [1.05, 3.7, 48.7], [5.45, 4.96, 48.59], [2.55, 4.96, 48.6], [5.34, 6.89, 48.59], [2.66, 6.89, 48.59], [5.51, 2.32, 48.58], [2.49, 2.33, 48.58], [4.0, 3.59, 48.48], [1.05, 6.91, 47.33], [4.0, 6.86, 47.12], [1.05, 3.68, 46.83], [4.0, 3.62, 46.63], [4.0, 0.46, 45.47], [2.5, 1.72, 45.37], [5.51, 1.72, 45.37], [2.39, 3.65, 45.36], [5.62, 3.65, 45.36], [5.51, 5.57, 45.36], [2.49, 5.58, 45.36], [4.0, 6.84, 45.25], [4.0, 3.67, 44.1], [1.05, 3.61, 43.89], [4.0, 0.43, 43.61], [4.0, 6.87, 43.4], [4.0, 3.71, 42.25], [2.5, 4.97, 42.15], [5.51, 4.97, 42.15], [2.39, 6.9, 42.14], [5.62, 6.9, 42.14], [2.55, 2.33, 42.13], [5.45, 2.33, 42.13], [1.05, 3.59, 42.03], [1.05, 0.43, 40.88], [1.05, 6.86, 40.67], [4.0, 3.68, 40.38], [1.05, 3.63, 40.18], [1.05, 0.44, 39.03], [5.45, 1.72, 38.9], [2.55, 1.72, 38.91], [5.34, 3.66, 38.93], [2.66, 3.66, 38.93], [2.56, 5.59, 38.9], [5.44, 5.59, 38.9], [1.04, 6.86, 38.79], [1.05, 3.71, 37.7], [4.0, 3.63, 37.45], [1.07, 0.37, 37.17], [1.04, 6.88, 36.92], [1.06, 3.79, 35.9], [5.47, 4.93, 35.58], [2.54, 4.94, 35.59], [5.36, 6.95, 35.59], [2.64, 6.98, 35.63], [5.62, 2.39, 35.76], [2.41, 2.42, 35.64], [4.0, 3.67, 35.61], [3.99, 0.8, 34.41], [3.97, 6.72, 34.19], [4.01, 0.45, 56.5], [1.04, 0.34, 56.25], [1.05, 10.13, 55.03], [5.44, 11.34, 55.21], [2.56, 11.35, 55.21], [5.39, 0.36, 55.17], [2.62, 0.36, 55.16], [5.5, 8.88, 55.2], [2.5, 8.89, 55.2], [4.0, 10.07, 54.85], [1.04, 0.41, 53.83], [4.0, 0.35, 53.72], [1.04, 10.16, 53.26], [4.0, 10.11, 53.07], [4.0, 6.93, 51.94], [2.47, 8.19, 51.86], [5.53, 8.19, 51.86], [2.39, 10.13, 51.79], [5.62, 10.13, 51.79], [5.52, 12.07, 51.85], [2.49, 12.07, 51.85], [4.0, 0.35, 51.74], [4.0, 10.16, 50.55], [1.05, 10.1, 50.34], [4.0, 6.92, 50.06], [4.0, 0.37, 49.85], [4.0, 10.2, 48.7], [2.5, 11.45, 48.59], [5.51, 11.45, 48.6], [2.39, 0.4, 48.59], [5.62, 0.4, 48.59], [2.55, 8.82, 48.58], [5.45, 8.82, 48.58], [1.05, 10.08, 48.48], [4.0, 0.42, 47.33], [1.05, 0.36, 47.12], [4.0, 10.17, 46.83], [1.05, 10.12, 46.63], [1.05, 6.96, 45.47], [5.45, 8.21, 45.37], [2.55, 8.21, 45.37], [5.34, 10.14, 45.36], [2.66, 10.14, 45.36], [2.55, 12.07, 45.36], [5.45, 12.07, 45.36], [1.05, 0.34, 45.25], [1.05, 10.16, 44.1], [4.0, 10.11, 43.89], [1.05, 6.93, 43.61], [1.05, 0.38, 43.4], [1.05, 10.21, 42.25], [5.45, 11.46, 42.15], [2.55, 11.46, 42.15], [5.34, 0.41, 42.14], [2.66, 0.41, 42.14], [5.51, 8.83, 42.13], [2.49, 8.83, 42.13], [4.0, 10.09, 42.03], [4.0, 6.92, 40.88], [4.0, 0.37, 40.67], [1.05, 10.18, 40.38], [4.0, 10.12, 40.18], [4.0, 6.93, 38.99], [2.5, 8.22, 38.89], [5.51, 8.22, 38.9], [2.39, 10.15, 38.93], [5.61, 10.15, 38.93], [5.51, 12.08, 38.91], [2.5, 12.07, 38.92], [4.0, 0.37, 38.79], [4.0, 10.18, 37.66], [1.05, 10.13, 37.46], [4.01, 6.92, 37.08], [3.99, 0.38, 36.92], [4.0, 10.26, 35.84], [2.5, 11.44, 35.54], [5.49, 11.44, 35.56], [2.34, 0.48, 35.65], [5.66, 0.49, 35.71], [2.57, 8.94, 35.55], [5.43, 8.93, 35.53], [1.04, 10.18, 35.68], [1.05, 7.0, 34.47], [1.01, 0.38, 34.21]], "largest_force_eV_per_A": 0.075}, "notes_on_the_results": {"warnings": ["CdSnP₂'s bare levels, and so the dipole, are those of its partly filled plane, and may be far from a real surface's. So may the line-up, where the crystals hardly bond.", "Alone, the slab of AlWO₄ has states deep in its gap, as a face that isn't fully reconstructed does. Its bare levels, the dipole and the work may therefore be far from a real surface's, and so may the line-up where the crystals hardly bond.", "In r²SCAN's narrower gaps the two crystals' bands overlap, so charge that passes between them may make the offsets too small.", "Alone, the slab of CdSnP₂ has rearranged, moving an atom of P by 1.3 Å. Its bare levels are that slab's, and the work is measured against it."]}, "run_times": ["structure search with the learned potential PET-MAD and D3 (248 atoms): 965 s on 16 vCPUs (AMD EPYC).", "r²SCAN+rVV10 potentials and edges of a bulk crystal in our DFT code, 2 runs (8 to 12 atoms): 7 to 12 s each on 16 vCPUs (AMD EPYC, Intel Xeon).", "HSE06 band edges of a bulk crystal in our DFT code, 2 runs (8 to 12 atoms): 9 to 13 s each on 16 vCPUs (AMD EPYC).", "r²SCAN+rVV10 relaxation of a slab in our DFT code, 5 runs (80 to 248 atoms): 140 to 1,442 s each on 16 vCPUs (AMD EPYC, Intel Xeon).", "r²SCAN+rVV10 single point of a slab in our DFT code, 5 runs (80 to 248 atoms): 41 to 632 s each on 16 vCPUs (AMD EPYC, Intel Xeon)."]}